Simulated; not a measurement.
{"property": "local vibrational modes of a defect", "host": "wurtzite GaN", "formula": "GaN", "defect": "Li on a site of Ga paired with an interstitial H", "symbol": "Li_Ga–H_i", "charge": "-1", "space_group_of_the_host": "P6_3mc", "series": ["Local modes of an interstitial H paired with another defect, in wurtzite GaN", "Local modes of Li_Ga–H_i in wurtzite GaN, by charge", "Local modes of Li_Ga–H_i(-1) across hosts"], "method": "Every value is calculated by DFT, and not measured, in the plane-wave PAW program VASP 6.6.1, and is in the meta-GGA r²SCAN unless it's under another method's name. The cell has 72 sites, on the lattice of r²SCAN in our DFT code, with one mean-value k-point, a cutoff of 500 eV and the PAW files Ga_d_GW, H_GW, Li_sv_GW and N_GW_new. Its charge has a uniform background, and its forces no correction for that. Each run began with a rough one in PBEsol, from neutral atoms, whose mismatch in charge can set off a BRMIX warning there. The form and spin that it starts from were the lowest at this charge in HSE06, in a search of many sites, shapes and spins in our DFT code, on an earlier build, in which this charge is stable for some Fermi levels. That leaves out states whose carrier spreads into the host's bands. Such a search misses a lower form in about 4% of cases. r²SCAN relaxed that start, and moved each light atom (H#1 and Li#2) by ±0.02 Å along three axes. The other force constants began as the perfect supercell's in r²SCAN, with guessed springs for new bonds. Those that a local mode needs were then calculated, by further moves along it, until at least 95% of it lay along calculated moves. That analysis is by our own code. To compare methods, the screened hybrid HSE06 and the GGAs PBEsol and RPBE were each set to relax the defect in that cell, and to move it there along the highest of those modes, up to three (only the highest of a degenerate set), allowing for a small change in their shape. All keep that one lattice. Each method's own would change its values. A stretch's anharmonic levels solve Schrödinger's equation on r²SCAN's curve along that mode alone. That leaves out its coupling to bends, rotation and the neighbours' own motion, which matters most for H between two atoms or in a strong hydrogen bond. There is no dispersion term, spin–orbit coupling, temperature or zero-point expansion of the lattice.", "lab_check": "For modes of H, r²SCAN passed a check against 43 measured lines, mostly stretches, in Si, Ge, III–V and II–VI compounds and oxides. Taking the anharmonic fundamental where one is given, it was 3.3% off on average and 12% at worst, and its changes between defects in one host were 15% off, with the right sign in all 61 that were over 3%. Ten of those stretches have only a harmonic value, which was 5% too high on average. With the same anharmonic shifts, HSE06 was about 4% off (mostly too high), PBEsol 6% (mostly too low) and RPBE 3%. For modes of heavier atoms, r²SCAN passed a check against 45 measured lines in semiconductors, with none in an oxide. It found no mode for one. Its harmonic values of the rest were 2.0% off on average and 9% at worst, and its changes between defects in one host were 8% off, with the right sign in 269 of the 270 that were over 3%. HSE06 was about 2% off, and PBEsol and RPBE 3 to 4% too low. Over both H and heavier atoms, 45 isotope shifts were 4.6% off. Most of the measured lines were read in abstracts, reviews and tables, and no mode in a gap of the host's bands was among them.", "known_error": "In 95 defects in oxides, nitrides and other crystals with wide gaps, a cell of about twice this size changed local modes by 0.5% on average and 2.6% at most, but for one that relaxed otherwise. A 2×2×2 k-mesh changed those of about 120 defects by 0.2% on average and 3% at most. Harder PAW files at 950 eV changed 115 defects' modes by 0.5% on average and 7% at most. Moving every atom changed three defects' by at most 0.2%. A mode near a band's edge can count as local in one cell and not in another, and one can be missed if it's weakly localised, above all in a gap, or if it lies mostly on a displaced neighbour. Under 1,000 cm⁻¹ HSE06's values, which come from its forces, are now and then rough. ", "definitions": "A local mode here lies outside the perfect crystal's phonon bands (over 1% above their top, or in a gap and 2.5% clear of them), and has at least 30% of its kinetic energy on the light atoms and their neighbours. The defect's other atoms may have modes of their own, which are given apart, and only where they were calculated and lie over 2% above the bands. The point group is that of the atoms within about 3 Å of the defect, to 0.05 Å. Modes that it makes degenerate are given as one, at their mean, since the cell's shape and its k-points can split them, and can lower the point group too. Wavenumbers are harmonic unless they're called anharmonic, and are for each element's commonest isotope. Whether a mode shows in infrared absorption or Raman scattering isn't calculated. A light atom's force constants and own wavenumbers are with every other atom held, along its three principal axes, and aren't lines of a spectrum. Its quartiles are those of the wavenumbers among which its kinetic energy along that axis is shared once all atoms move. Inside the host's bands these are rough, since they rest mostly on the perfect crystal's force constants, and are no sharp lines. A small v is a vacancy.", "structure_in_r²SCAN": {"shape": "One H lies between the sites, with 1 N at 1.01 Å. One Li lies 0.70 Å from a 4-fold site of Ga, with 1 H at 1.81 Å, 3 N at 1.92 Å and 3 Ga at 2.65 Å. Those two atoms are 1.81 Å apart.", "point_group": "C3v", "atoms_Å": {"H#1": "0.000 0.000 0.000", "Li#2": "0.004 0.002 -1.810", "N#3": "0.001 0.000 1.012", "N#4": "0.003 1.920 -1.781", "N#5": "-1.661 -0.953 -1.783", "N#6": "1.667 -0.960 -1.782", "Ga#7": "0.004 1.874 -3.686", "Ga#8": "1.626 -0.936 -3.688", "Ga#9": "-1.621 -0.932 -3.688", "Ga#10": "3.160 -0.017 -1.127", "Ga#11": "1.569 2.737 -1.126", "Ga#12": "-1.563 2.739 -1.127"}, "largest_force_left_eV/Å": 0.007}, "electrons_in_r²SCAN": {"net_spin_μB": 0, "least_gap_within_one_spin_at_the_k_point_eV": 3.46, "energies_of_other_net_spins_above_it_unrelaxed_eV": {"2 μB": 3.45}}, "top_of_the_host's_phonon_bands_in_r²SCAN": "742 cm⁻¹, from the force constants of a perfect cell of 156 sites. Those lack the long-range field of the longest longitudinal optical waves, which may lie higher, or in a gap. Without that field a gap among the optical bands can also close, and a mode in it then isn't listed.", "local_modes": [{"r²SCAN_wavenumber_cm⁻¹": 3562, "degeneracy": 1, "lies": "380% above the host's phonon bands", "motion": "It mainly stretches N#3–H#1.", "shares_of_its_kinetic_energy": {"H#1": 0.94, "N#3": 0.06}, "moves_for_a_longest_of_1": {"H#1": "0.00 0.00 -1.00", "N#3": "0.00 0.00 0.07"}, "changes_of_bonds_with_those_moves": {"H#1–N#3": 1.07, "H#1–Li#2": -1.01}, "direction_of_H#1's_move": "0° from the c axis", "isotopes_in_r²SCAN": [{"change": "D in place of H at H#1", "wavenumber_cm⁻¹": 2595, "shift_cm⁻¹": -967.1, "ratio_of_H's_to_D's": 1.373}, {"change": "¹⁵N in place of ¹⁴N at N#3", "wavenumber_cm⁻¹": 3555, "shift_cm⁻¹": -7.0}], "anharmonic_in_r²SCAN": {"fundamental_cm⁻¹": 3451, "change_from_the_harmonic_%": -3.1, "first_overtone_cm⁻¹": 6796, "fundamental_with_D_cm⁻¹": 2535, "ratio_of_H's_to_D's": 1.361, "change_in_N#3–H#1_in_Å_and_energy_in_eV": ["-0.255 2.619", "-0.128 0.473", "0.000 0.000", "0.128 0.280", "0.255 0.899", "0.383 1.671"], "notes": ["Of the terms that are left out, the neighbours' giving way to its mean pull would by itself lower it by roughly 1%."]}, "by_method_cm⁻¹": {"r²SCAN": 3562, "HSE06": 3610, "PBEsol": 3430, "RPBE": 3527}, "methods'_range_as_%_of_their_mean": 5.1}, {"r²SCAN_wavenumber_cm⁻¹": 835, "degeneracy": 2, "split_in_this_cell_into_cm⁻¹": [836, 834], "lies": "12% above the host's phonon bands", "motion": "H#1 moves across its bond to N#3: a bend, or wag.", "shares_of_its_kinetic_energy": {"H#1": 0.63, "N#3": 0.19, "Li#2": 0.05}, "isotopes_in_r²SCAN": [{"change": "D in place of H at H#1", "no_value": "It then mixes with other modes, or no longer counts as local."}, {"change": "⁶Li in place of ⁷Li at Li#2", "wavenumber_cm⁻¹": 839, "shift_cm⁻¹": 4.3}], "by_method_cm⁻¹": {"r²SCAN": 836, "HSE06": 845, "PBEsol": 802, "RPBE": 806}, "methods'_range_as_%_of_their_mean": 5.3}, {"r²SCAN_wavenumber_cm⁻¹": 509, "degeneracy": 1, "lies": "in the gap between the host's phonon bands, from 342 to 538 cm⁻¹", "motion": "It's mostly a motion of other atoms, with under a tenth of its kinetic energy on H#1 and Li#2.", "shares_of_its_kinetic_energy": {"N#3": 0.21, "N#5": 0.17, "N#4": 0.17, "N#6": 0.16}, "moves_for_a_longest_of_1": {"H#1": "0.05 -0.01 0.93", "Li#2": "0.01 0.00 -0.28", "N#3": "0.01 0.00 1.00", "N#4": "-0.02 0.78 -0.42", "N#5": "-0.69 -0.40 -0.43", "N#6": "0.67 -0.39 -0.39", "Ga#7": "0.00 -0.06 0.11", "Ga#8": "-0.05 0.02 0.10", "Ga#9": "0.04 0.03 0.11", "Ga#10": "-0.08 -0.01 0.00", "Ga#11": "-0.05 -0.05 0.01", "Ga#12": "0.05 -0.06 0.00"}, "changes_of_bonds_with_those_moves": {"H#1–Li#2": 1.21, "Li#2–N#4": 0.78, "Li#2–N#5": 0.8, "Li#2–N#6": 0.76, "Li#2–Ga#7": -0.31, "Li#2–Ga#8": -0.32, "Li#2–Ga#9": -0.3}, "by_method_cm⁻¹": {"r²SCAN": 509, "HSE06": 507, "PBEsol": 492, "RPBE": 507}, "methods'_range_as_%_of_their_mean": 3.3}, {"r²SCAN_wavenumber_cm⁻¹": 489, "degeneracy": 1, "lies": "in the gap between the host's phonon bands, from 342 to 538 cm⁻¹", "motion": "It's mostly a motion of other atoms, with under a tenth of its kinetic energy on H#1 and Li#2.", "shares_of_its_kinetic_energy": {"N#3": 0.47, "N#5": 0.09, "N#4": 0.08, "N#6": 0.08, "Li#2": 0.07, "H#1": 0.03}, "moves_for_a_longest_of_1": {"H#1": "0.01 0.01 0.91", "Li#2": "0.00 -0.01 -0.53", "N#3": "0.00 0.00 1.00", "N#4": "0.00 -0.35 0.23", "N#5": "0.31 0.18 0.24", "N#6": "-0.30 0.17 0.22", "Ga#7": "0.00 0.00 -0.06", "Ga#8": "0.00 0.00 -0.06", "Ga#9": "0.00 0.00 -0.06"}, "changes_of_bonds_with_those_moves": {"H#1–Li#2": 1.43, "Li#2–N#4": -0.33, "Li#2–N#5": -0.36, "Li#2–N#6": -0.33, "Li#2–Ga#7": -0.32, "Li#2–Ga#8": -0.33, "Li#2–Ga#9": -0.34}, "isotopes_in_r²SCAN": [{"change": "D in place of H at H#1", "wavenumber_cm⁻¹": 481, "shift_cm⁻¹": -7.6, "ratio_of_H's_to_D's": 1.016}, {"change": "⁶Li in place of ⁷Li at Li#2", "wavenumber_cm⁻¹": 492, "shift_cm⁻¹": 3.3}, {"change": "¹⁵N in place of ¹⁴N at N#3", "wavenumber_cm⁻¹": 480, "shift_cm⁻¹": -9.0}]}, {"r²SCAN_wavenumber_cm⁻¹": 407, "degeneracy": 2, "split_in_this_cell_into_cm⁻¹": [409, 405], "lies": "in the gap between the host's phonon bands, from 342 to 538 cm⁻¹", "shares_of_its_kinetic_energy": {"Li#2": 0.2, "N#4": 0.13, "N#6": 0.12, "N#5": 0.12, "Ga#7": 0.05, "Ga#8": 0.05, "Ga#9": 0.05, "Ga#11": 0.03, "Ga#12": 0.03, "Ga#10": 0.03, "H#1": 0.03}, "isotopes_in_r²SCAN": [{"change": "D in place of H at H#1", "wavenumber_cm⁻¹": 399, "shift_cm⁻¹": -7.9, "ratio_of_H's_to_D's": 1.02}, {"change": "⁶Li in place of ⁷Li at Li#2", "no_value": "It then mixes with other modes, or no longer counts as local."}]}, {"r²SCAN_wavenumber_cm⁻¹": 393, "degeneracy": 1, "lies": "in the gap between the host's phonon bands, from 342 to 538 cm⁻¹", "shares_of_its_kinetic_energy": {"Li#2": 0.66, "Ga#9": 0.05, "Ga#8": 0.05, "Ga#7": 0.04, "N#3": 0.03}, "moves_for_a_longest_of_1": {"H#1": "0.02 0.03 -0.17", "Li#2": "-0.02 -0.03 -1.00", "N#3": "0.00 0.00 -0.14", "Ga#7": "0.00 -0.08 0.01", "Ga#8": "-0.07 0.04 0.02", "Ga#9": "0.07 0.04 0.03"}, "changes_of_bonds_with_those_moves": {"H#1–Li#2": 0.83, "Li#2–Ga#7": -0.75, "Li#2–Ga#8": -0.78, "Li#2–Ga#9": -0.81}, "direction_of_Li#2's_move": "2° from the c axis", "isotopes_in_r²SCAN": [{"change": "⁶Li in place of ⁷Li at Li#2", "no_value": "It then mixes with other modes, or no longer counts as local."}]}], "light_atoms_in_r²SCAN": [{"atom": "H#1", "neighbours_Å": {"N#3": 1.012, "Li#2": 1.81}, "angle_between_them_°": 180, "principal_axes": [{"axis": "0.00 0.00 1.00", "force_constant_eV/Å²": 44.3, "own_wavenumber_cm⁻¹": 3456, "quartiles_cm⁻¹": [3560, 3560, 3560]}, {"axis": "-0.14 0.99 0.00", "force_constant_eV/Å²": 2.12, "own_wavenumber_cm⁻¹": 757, "quartiles_cm⁻¹": [660, 840, 840]}, {"axis": "0.99 0.14 0.00", "force_constant_eV/Å²": 2.1, "own_wavenumber_cm⁻¹": 753, "quartiles_cm⁻¹": [660, 830, 830]}], "harmonic_zero_point_energy_saved_by_D_meV": 87}, {"atom": "Li#2", "neighbours_Å": {"H#1": 1.81, "N#4": 1.918, "N#5": 1.92, "N#6": 1.921, "Ga#7": 2.651, "Ga#8": 2.653, "Ga#9": 2.654}, "principal_axes": [{"axis": "0.52 -0.85 0.00", "force_constant_eV/Å²": 8.67, "own_wavenumber_cm⁻¹": 580, "quartiles_cm⁻¹": [410, 600, 650]}, {"axis": "-0.85 -0.52 0.00", "force_constant_eV/Å²": 8.51, "own_wavenumber_cm⁻¹": 574, "quartiles_cm⁻¹": [410, 580, 650]}, {"axis": "0.00 0.00 1.00", "force_constant_eV/Å²": 3.89, "own_wavenumber_cm⁻¹": 388, "quartiles_cm⁻¹": [390, 390, 390]}]}], "bonds_by_method_Å": {"H#1–N#3": {"r²SCAN": 1.012, "HSE06": 1.01, "PBEsol": 1.026, "RPBE": 1.016}, "Li#2–H#1": {"r²SCAN": 1.81, "HSE06": 1.822, "PBEsol": 1.823, "RPBE": 1.792}}, "host_crystal": {"primitive_cell_Å": ["3.1839 0.0000 0.0000", "-1.5920 2.7574 0.0000", "0.0000 0.0000 5.1846"], "supercell_matrices": {"72 sites": [[-2, 1, 1], [2, -1, 1], [3, 3, 1]]}}, "run_times": ["r²SCAN relaxation, force constants and local modes, in VASP, in the small cell (73 atoms): 4,428 s on 16 vCPUs (AMD EPYC).", "HSE06 relaxation and displacements, in VASP, in the small cell (73 atoms): 2,610 s on 32 vCPUs (Intel Xeon).", "PBEsol relaxation and displacements, in VASP, in the small cell (73 atoms): 712 s on 16 vCPUs (AMD EPYC).", "RPBE relaxation and displacements, in VASP, in the small cell (73 atoms): 392 s on 16 vCPUs (Intel Xeon).", "r²SCAN single point at another spin, in VASP, in the small cell (73 atoms): 158 s on 16 vCPUs (AMD EPYC)."]}